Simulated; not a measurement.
{"series": "Adsorption of the compounds SiX4 on hydroxylated monoclinic HfO₂(001), with 7.6 bridging OH per nm², beyond DFT", "what_changes": "the ligands", "about": "These values are gathered from the members' own records, and the series may have further members that aren't given here. A pair of members is compared in the methods that have both. The methods disagree on it if two put it in opposite orders, each by more than any stated margin, and it's otherwise too close to tell if one is within that margin. Signs are counted likewise. A percentage is null where the mean size is within the margin. Agreement between methods doesn't show that they're right.", "quantities": [{"quantity": "adsorption energy, in eV", "methods_and_checks": ["Plane-wave PAW DFT, with one adsorbate in a periodic slab's cell. A learned potential proposed the poses, r²SCAN+rVV10 relaxed the best, and the other functionals took its lowest structure, which they relaxed again on metals and left as it was elsewhere, so another form may be lower in them. Each value is for the lowest structure found in which the adsorbate stays whole, counted from the clean slab and the free adsorbate, and is negative for binding. A member that reacted in every start, or in effect in its lowest structure, is missing. Reactions weren't searched for and no barrier was calculated, so a member with no remark on a lower product may be only metastable too. Members can also differ in their cell, as each one's coverage shows, and unlike surfaces in their slab's thickness and in how fully they're ended. The methods beyond DFT are single points on r²SCAN+rVV10's structures. The RPA takes the whole slab and PBEsol's orbitals, and rSE adds renormalised single excitations. A CCSD(T)-corrected value is RPA+rSE's on the slab, or failing that r²SCAN+rVV10's, plus CCSD(T)'s difference from it on a capped cluster."], "members": [{"member": "SiH4", "note": "0.9 per nm²; no bond to the surface; in r²SCAN+rVV10 its class is unchecked against measurements; in RPA+rSE its class is unchecked against measurements", "RPA+rSE": -0.32, "RPA": -0.21, "r²SCAN+rVV10": -0.34, "rev-vdW-DF2": -0.27, "RPBE-D3": -0.32, "HSE06-D3": -0.4, "ωB97M-V": -0.37}, {"member": "SiCl4", "note": "0.9 per nm²; Si bonded to the surface's O at 1.64 Å, hydrogen-bonded; in r²SCAN+rVV10 its class is unchecked against measurements; in RPA+rSE its class is unchecked against measurements", "RPA+rSE": -1.68, "RPA": -1.38, "r²SCAN+rVV10": -1.7, "rev-vdW-DF2": -1.37, "RPBE-D3": -1.08, "HSE06-D3": -1.89, "ωB97M-V": -1.84}], "agreement": {"margin": 0.05, "all methods": {"on_each_member's_sign": {"agree": 2, "disagree": 0}, "on_each_pair's_order": {"agree": 1, "disagree": 0}}, "RPA against RPA+rSE": {"on_each_member's_sign": {"agree": 2, "disagree": 0}, "on_each_pair's_order": {"agree": 1, "disagree": 0}, "mean_difference": 0.205, "mean_absolute_difference_as_percent_of_the_mean_size": 20.5, "mean_absolute_difference_in_changes_between_members_as_percent_of_their_mean_size": 14.0}, "r²SCAN+rVV10 against RPA+rSE": {"on_each_member's_sign": {"agree": 2, "disagree": 0}, "on_each_pair's_order": {"agree": 1, "disagree": 0}, "mean_difference": -0.02, "mean_absolute_difference_as_percent_of_the_mean_size": 2.0, "mean_absolute_difference_in_changes_between_members_as_percent_of_their_mean_size": 0.0}, "rev-vdW-DF2 against RPA+rSE": {"on_each_member's_sign": {"agree": 2, "disagree": 0}, "on_each_pair's_order": {"agree": 1, "disagree": 0}, "mean_difference": 0.18, "mean_absolute_difference_as_percent_of_the_mean_size": 18.0, "mean_absolute_difference_in_changes_between_members_as_percent_of_their_mean_size": 19.1}, "RPBE-D3 against RPA+rSE": {"on_each_member's_sign": {"agree": 2, "disagree": 0}, "on_each_pair's_order": {"agree": 1, "disagree": 0}, "mean_difference": 0.3, "mean_absolute_difference_as_percent_of_the_mean_size": 30.0, "mean_absolute_difference_in_changes_between_members_as_percent_of_their_mean_size": 44.1}, "HSE06-D3 against RPA+rSE": {"on_each_member's_sign": {"agree": 2, "disagree": 0}, "on_each_pair's_order": {"agree": 1, "disagree": 0}, "mean_difference": -0.145, "mean_absolute_difference_as_percent_of_the_mean_size": 14.5, "mean_absolute_difference_in_changes_between_members_as_percent_of_their_mean_size": 9.6}, "ωB97M-V against RPA+rSE": {"on_each_member's_sign": {"agree": 2, "disagree": 0}, "on_each_pair's_order": {"agree": 1, "disagree": 0}, "mean_difference": -0.105, "mean_absolute_difference_as_percent_of_the_mean_size": 10.5, "mean_absolute_difference_in_changes_between_members_as_percent_of_their_mean_size": 8.1}}}]}